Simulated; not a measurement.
{"title": "Diffusion of Li through IrO₂, as an interstitial", "series": ["Guests in IrO₂, between the sites", "Li in conducting borides, oxides and phosphides, between the sites"], "method": "Plane-wave PAW DFT in our DFT code, in a neutral periodic cell of the ideal crystal, of fixed size, at 0 K, with no zero-point energy or spin–orbit coupling. The learned potential PET-MAD-S 1.6 proposed starting structures, and gives none of the values. r²SCAN relaxed them with quicker settings: a 2×2×2 k-mesh, a smearing of 0.2 eV, coarser grids, larger cores for a host's late metals, and plane waves that fade out around 390 eV. r²SCAN's energies are single points at those structures, on a 5×5×5 mesh (interpolated from a coarser one) with that cutoff at 570 eV and a search for lower electronic and magnetic states, and are extrapolated from a smearing of 0.1 eV to none. PBEsol, RPBE and optB86b-vdW gave single points on the coarse mesh, with spin only where r²SCAN has moments and with those structures stretched to each one's own lattice, and take r²SCAN's correction for the mesh.", "search": "The potential found 6 forms and tried 25 paths between them. r²SCAN then made 8 relaxations, screened the saddles that could matter by single points, and made 2 climbing-image elastic bands, from bent starts. No saddle's vibrations were calculated. The search lets the guest push out a host atom that stays near, but adds no other defect to the ideal crystal. This is diffusion through the perfect lattice, while in a real film grain boundaries are often much faster.", "definitions": "The migration barrier is the highest saddle of the lowest path found on which the guest can travel without end, over the defect's lowest form. The highest saddle over the guest's own element is the solution energy plus the barrier. The guest comes from body-centred cubic Li. A relaxation volume is by how much the defect would swell the crystal at a fixed shape (which the bulk modulus also assumes), and directions are on the conventional cell's three axes.", "known_errors": "Interstitials' barriers in compounds haven't been checked against measurements. In tests, a final mesh 1.6 times as dense moved 9 barriers by 0.01 eV on average (0.4% of their size, and 0.03 eV at most), and 21 vacancies' formation energies by 0.03 eV on average (1.4% of their size, and 0.13 eV at most). Cells of twice the size moved 14 barriers by 0.09 eV on average (3.0% of their size, and 0.39 eV at most), and 12 vacancies' formation energies by 0.07 eV on average (2.3% of their size, and 0.29 eV at most). VASP in our DFT code's place moved 7 barriers by 0.01 eV on average (0.3% of their size, and 0.02 eV at most), and 4 vacancies' formation energies by 0.01 eV on average (0.3% of their size, and 0.02 eV at most). The search can miss a lower path or form. Of 53 routes that a test searched again, twice as hard and with other potentials, 4 ended with a saddle or a resting form over 0.1 eV lower, and 2 with one that much higher, by up to 23% of the barrier. ", "host": {"name": "IrO₂", "structure": "rutile", "space_group": "P4_2/mnm (136)", "r²SCAN lattice constants, Å": [4.488, 4.488, 3.161], "r²SCAN bulk modulus, GPa": 305, "supercell": "144 sites, at least 12.69 Å from their images", "formation energy, eV per atom": {"r²SCAN": -0.95, "PBEsol": -0.88, "RPBE": -0.61, "optB86b-vdW": -0.95}, "r²SCAN mean Bader charges, e": {"Ir": 1.86, "O": -0.93}, "r²SCAN chemical potentials, in eV from the pure elements'": {"Ir-rich": {"Ir": 0.0, "O": -1.43}, "O-rich": {"Ir": -2.86, "O": 0.0}}}, "values": {"migration barrier, eV": {"r²SCAN": 0.22, "PBEsol": 0.21, "RPBE": 0.2, "optB86b-vdW": 0.2}, "solution energy, eV": {"r²SCAN": -1.47, "PBEsol": -1.17, "RPBE": -1.13, "optB86b-vdW": -1.29}, "highest saddle over the guest's own element, eV": {"r²SCAN": -1.24, "PBEsol": -0.96, "RPBE": -0.93, "optB86b-vdW": -1.08}, "directions": "That barrier is for travel along [0 0 1] or any equivalent.", "migration barrier in all three dimensions, eV": {"r²SCAN": 2.02, "PBEsol": 2.01, "RPBE": 1.91, "optB86b-vdW": 2.0}, "agreement": "r²SCAN, PBEsol, RPBE and optB86b-vdW put the migration barrier from 0.20 to 0.22 eV, a spread of 9% of r²SCAN's value."}, "rates": {"about": "Each is log₁₀ of a rate in s⁻¹, as ν exp(−E/kT) with that functional's energy. ν is 7.9 THz, the frequency in a sine-shaped well of the limiting hop's r²SCAN height, length and mass. That leaves out the entropy and the number of equivalent hops, which can add two or more decades, and an error of 0.1 eV is 0.75 decades at 400 °C. Where the barrier is under a few kT, this law doesn't hold.", "one interstitial's passages over the highest saddle": {"100 °C": {"r²SCAN": 9.9, "PBEsol": 10.1, "RPBE": 10.2, "optB86b-vdW": 10.1}, "400 °C": {"r²SCAN": 11.2, "PBEsol": 11.3, "RPBE": 11.4, "optB86b-vdW": 11.4}, "800 °C": {"r²SCAN": 11.8, "PBEsol": 11.9, "RPBE": 11.9, "optB86b-vdW": 11.9}}}, "the lowest form, in r²SCAN": {"form": "The guest lies off the sites, 1.81 Å from the nearest.", "guest's nearest atoms' distances, Å": {"O": [1.84, 1.84, 1.84, 1.84]}, "guest's Bader charge, e": 0.86, "guest's Bader volume, Å³": 2.3, "guest's moment, μB": 0.0, "relaxation volume, Å³": 5.1, "atoms around the guest (x y z from it, Å)": "O 1.40 -0.88 0.79; O -1.40 0.89 0.79; O -0.89 -1.40 -0.79; O 0.89 1.40 -0.79; Ir -0.01 -2.31 0.80; Ir 0.01 2.31 0.80; Ir -2.31 0.01 -0.81; Ir 2.31 -0.01 -0.81; O -0.86 -1.40 2.37; O 0.86 1.40 2.37; O 1.40 -0.86 -2.37; O -1.40 0.86 -2.37; Ir 2.25 0.01 2.37; Ir -2.25 -0.01 2.37; Ir 0.01 -2.25 -2.38; Ir -0.01 2.25 -2.38; O -3.13 -0.85 0.79; O 3.13 0.85 0.79; O 0.85 -3.13 -0.79; O -0.85 3.13 -0.79"}, "the highest saddle, in r²SCAN": {"on a hop in which": "the guest moves 1.58 Å", "guest's nearest atoms' distances, Å": {"O": [1.77, 1.77, 2.23, 2.23, 2.23, 2.23]}, "guest's Bader charge, e": 0.88, "guest's Bader volume, Å³": 2.4, "guest's moment, μB": 0.0, "relaxation volume, Å³": 4.9, "atoms around the guest (x y z from it, Å)": "O 1.48 0.98 0.00; O -1.48 -0.98 0.00; O 0.83 -1.37 -1.56; O 0.83 -1.37 1.56; O -0.83 1.37 -1.56; O -0.83 1.37 1.56; Ir 0.01 2.34 0.00; Ir -0.01 -2.34 0.00; Ir 2.27 0.01 -1.59; Ir 2.27 0.01 1.59; Ir -2.27 -0.01 -1.59; Ir -2.27 -0.01 1.59; O 3.11 -0.85 0.00; O -3.12 0.85 0.00"}, "path": {"about": "Energies here are r²SCAN's with the quicker settings, over form A, which is the lowest with the final ones. These hops can be repeated without end, and each round advances the guest by 1.58 Å along [0 0 1] on average.", "forms": {"A": {"energy, eV": 0.0, "form": "The guest lies off the sites, 1.81 Å from the nearest."}}, "hops": [{"from": "A", "to": "A", "in which": "the guest moves 1.58 Å", "top, eV": 0.22}]}, "run_times": ["r²SCAN relaxation of the perfect supercell, in our DFT code (144 atoms): 59 s on 16 vCPUs (AMD EPYC).", "r²SCAN single points at the full cutoff, on the fine mesh with a search for lower electronic states, and on the coarse mesh, in our DFT code, 4 runs (144 to 145 atoms): 539 to 2,141 s each on 32 vCPUs (AMD EPYC, Intel Xeon).", "single points in PBEsol, RPBE, optB86b-vdW, in our DFT code, 2 runs (144 to 145 atoms): 159 to 926 s each on 8 vCPUs (AMD EPYC, Intel Xeon).", "relaxations of a reference crystal or molecule in each functional, in our DFT code, 8 runs (1 to 6 atoms): 8 to 46 s each on 8 vCPUs (AMD EPYC).", "a search for forms and paths with the learned potential PET-MAD-S 1.6, which only proposes structures (145 atoms): 477 s on 8 vCPUs (Intel Xeon).", "a stretch of the search for the lowest path, which is many r²SCAN relaxations and elastic bands, in our DFT code, 2 runs (145 atoms): 1 to 2,743 s each on 16 vCPUs (AMD EPYC, Intel Xeon)."]}